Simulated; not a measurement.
{"series": "Adsorption of AlMe2Cl on β-Si₃N₄(0001)", "what_changes": "how the surface is ended", "about": "These values are gathered from the members' own records, and the series may have further members that aren't given here. A pair of members is compared in the methods that have both. The methods disagree on it if two put it in opposite orders, each by more than any stated margin, and it's otherwise too close to tell if one is within that margin. Signs are counted likewise. A percentage is null where the mean size is within the margin. Agreement between methods doesn't show that they're right.", "quantities": [{"quantity": "adsorption energy, in eV", "methods_and_checks": ["Plane-wave PAW DFT, with one adsorbate in a periodic slab's cell. A learned potential proposed the poses, r²SCAN+rVV10 relaxed the best, and the other functionals took its lowest structure, which they relaxed again on metals and left as it was elsewhere, so another form may be lower in them. Each value is for the lowest structure found in which the adsorbate stays whole, counted from the clean slab and the free adsorbate, and is negative for binding. A member that reacted in every start, or in effect in its lowest structure, is missing. Reactions weren't searched for and no barrier was calculated, so a member with no remark on a lower product may be only metastable too. Members can also differ in their cell, as each one's coverage shows, and unlike surfaces in their slab's thickness and in how fully they're ended."], "members": [{"member": "bare β-Si₃N₄(0001)", "note": "0.7 per nm²; Al bonded to the surface's N at 1.79 Å; counted from a metastable form of the clean slab; counted from the monomer, though its vapour can be largely dimers; the search also met a lower product of a reaction, at -7.14 eV in r²SCAN+rVV10; its class is unchecked against measurements", "r²SCAN+rVV10": -4.18, "rev-vdW-DF2": -3.77, "RPBE-D3": -3.54, "HSE06-D3": -4.43, "ωB97M-V": -4.22}, {"member": "β-Si₃N₄(0001) with 6.0 Cl and 6.0 NH per nm²", "note": "0.7 per nm²; Al partly bonded to the surface's Cl at 2.85 Å; counted from the monomer, though its vapour can be largely dimers; the search also met a lower product of a reaction, at -1.16 eV in r²SCAN+rVV10; its class is unchecked against measurements", "r²SCAN+rVV10": -0.43, "rev-vdW-DF2": -0.38, "RPBE-D3": -0.36, "HSE06-D3": -0.51, "ωB97M-V": -0.47}, {"member": "β-Si₃N₄(0001) with 6.0 F and 6.0 NH per nm²", "note": "0.7 per nm²; Al bonded to the surface's F at 1.97 Å, hydrogen-bonded; counted from the monomer, though its vapour can be largely dimers; its class is unchecked against measurements", "r²SCAN+rVV10": -0.9, "rev-vdW-DF2": -0.75, "RPBE-D3": -0.72, "HSE06-D3": -0.97, "ωB97M-V": -0.92}, {"member": "β-Si₃N₄(0001) with 6.0 Si–H and 6.0 NH per nm²", "note": "0.7 per nm²; Al bonded to the surface's N at 2.13 Å, hydrogen-bonded; counted from the monomer, though its vapour can be largely dimers; its class is unchecked against measurements", "r²SCAN+rVV10": -1.14, "rev-vdW-DF2": -1.02, "RPBE-D3": -1.06, "HSE06-D3": -1.28, "ωB97M-V": -1.21}, {"member": "β-Si₃N₄(0001) with 6.0 NH₂ and 6.0 NH per nm²", "note": "0.7 per nm²; Al bonded to the surface's N at 1.99 Å, hydrogen-bonded; counted from the monomer, though its vapour can be largely dimers; its class is unchecked against measurements", "r²SCAN+rVV10": -1.78, "rev-vdW-DF2": -1.6, "RPBE-D3": -1.65, "HSE06-D3": -1.9, "ωB97M-V": -1.75}, {"member": "β-Si₃N₄(0001) with 6.0 OH and 6.0 NH per nm²", "note": "0.7 per nm²; Al bonded to the surface's O at 1.82 Å, hydrogen-bonded, with 1 O–H bond of the slab opened; counted from a metastable form of the clean slab; counted from the monomer, though its vapour can be largely dimers; its class is unchecked against measurements", "r²SCAN+rVV10": -1.6, "rev-vdW-DF2": -1.42, "RPBE-D3": -1.32, "HSE06-D3": -1.65, "ωB97M-V": -1.57}], "agreement": {"margin": 0.05, "all methods": {"on_each_member's_sign": {"agree": 6, "disagree": 0}, "on_each_pair's_order": {"agree": 15, "disagree": 0}}, "rev-vdW-DF2 against r²SCAN+rVV10": {"on_each_member's_sign": {"agree": 6, "disagree": 0}, "on_each_pair's_order": {"agree": 15, "disagree": 0}, "mean_difference": 0.182, "mean_absolute_difference_as_percent_of_the_mean_size": 10.9, "mean_absolute_difference_in_changes_between_members_as_percent_of_their_mean_size": 9.2}, "RPBE-D3 against r²SCAN+rVV10": {"on_each_member's_sign": {"agree": 6, "disagree": 0}, "on_each_pair's_order": {"agree": 15, "disagree": 0}, "mean_difference": 0.23, "mean_absolute_difference_as_percent_of_the_mean_size": 13.8, "mean_absolute_difference_in_changes_between_members_as_percent_of_their_mean_size": 16.0}, "HSE06-D3 against r²SCAN+rVV10": {"on_each_member's_sign": {"agree": 6, "disagree": 0}, "on_each_pair's_order": {"agree": 15, "disagree": 0}, "mean_difference": -0.118, "mean_absolute_difference_as_percent_of_the_mean_size": 7.1, "mean_absolute_difference_in_changes_between_members_as_percent_of_their_mean_size": 5.7}, "ωB97M-V against r²SCAN+rVV10": {"on_each_member's_sign": {"agree": 6, "disagree": 0}, "on_each_pair's_order": {"agree": 15, "disagree": 0}, "mean_difference": -0.0183, "mean_absolute_difference_as_percent_of_the_mean_size": 2.3, "mean_absolute_difference_in_changes_between_members_as_percent_of_their_mean_size": 3.3}}}]}